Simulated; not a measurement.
{"property": "nucleation of a metal on a surface: a small cluster, flat against heaped", "metal": "Mg", "atoms": 4, "substrate": "bare MgO(100)", "series": ["Mg clusters on bare MgO(100), by the number of atoms", "Clusters of 4 atoms on bare MgO(100), by the metal", "Clusters of 4 Mg atoms, by the substrate"], "slab": "The slab was cut from the bulk crystal, with 3 planes, of which the lowest is held. Its back is bare and relaxed. Its cell has 96 atoms.", "method": "Plane-wave PAW DFT, with a dipole correction, a 2×2 k-mesh shifted off Γ and 0.03 eV of Gaussian smearing, from which the energies are extrapolated to none. r²SCAN+rVV10 (cutoff 570 eV) chose the structures. PBEsol (510 eV) and rev-vdW-DF2 (510 eV) relaxed those again wherever they give a value, with no wider search. All are on r²SCAN+rVV10's lattice. HSE06+D3(BJ) (510 eV) gives single points on r²SCAN+rVV10's structures. In the DFT code each final energy had a search for lower electronic states with collinear spins, which doesn't try every magnetic order. There is no spin–orbit, zero-point or thermal term, and no vibrations were calculated. The free atom is in each method's lowest state, which needn't be the real atom's.", "search": "The learned potentials PET-MAD-S v1.6.0 and PET-OMat-S v1.0.0 (with D3) and a third one relaxed 450 random, grown and altered starts, and any that split or came within 4.3 Å of its periodic image was dropped. r²SCAN+rVV10 at 450 eV on a 1×1 k-mesh shifted off Γ began to relax 19 of their low structures, and went on with 7, of which 4 had the full settings. A potential also chose some of the relaxations' steps, but every structure here ends on DFT's own forces (at most 0.06 eV/Å, or 0.08 in the other relaxed methods).", "definitions": "A cluster is heaped if an atom sits on top of others, or stands over 1.2 Å above one and clearly further from the slab, so an upright one counts. Any other is called flat, and can be tilted, puckered or even three-dimensional. Either may be a saddle. One under which a bond of the slab has parted counts apart, as reacted. Reactions, alloying and defects weren't searched for. But for their difference, the energies are of the lower of flat and heaped, and a positive binding is a gain.", "known_errors": "This method missed our own marks against measurements. In r²SCAN+rVV10, dimers' binding on metals had a median error of 47% (0.09 eV; always guessing the measured median gives 34%), too strong in 6 of 14, with the right sign in 10 of 11 changes over 0.1 eV. Lone atoms' binding, nearly all on metals, had a median error of 26% (0.53 eV; always guessing the measured median gives 15%), too strong in 21 of 26, with the right sign in 48 of 62 changes over 0.1 eV. Whether the flat cluster of six is the lower gave the observed wetting in 50 of 59 pairs, and wrongly said 'wets' in 9 and 'does not wet' in 0, while guessing that metals alone are wetted gets 50. No nitride, silica or passivated face was among these. A search of twice the effort from another seed, on 25 random pairs of this sort, ended over 0.1 eV lower for 8 of 129 structures and as much higher for 1 (by at most 1.2 eV, or 11% of that one's binding against free atoms). It found 6 forms that the first hadn't, and missed 3. With a denser mesh (and a metal one layer thicker) or a wider sheet, the binding per atom of 12 clusters of four against free atoms moved by at most 0.09 eV (2%). Heaped less flat moved by at most 0.11 eV (10% of its mean size), but for one case whose new search missed the lowest heap, by 2.0 eV.", "doubts": ["Some of these results are doubtful; see the notes after them."], "energies_eV": {"heaped less flat, for the whole cluster (positive if flat is lower)": {"r²SCAN+rVV10": -0.12, "PBEsol": -0.34, "rev-vdW-DF2": -0.43, "HSE06+D3(BJ)": -0.07}, "binding per atom, against lone adatoms": {"r²SCAN+rVV10": 0.26, "PBEsol": 0.28, "rev-vdW-DF2": 0.17, "HSE06+D3(BJ)": 0.22}, "binding of the last atom, against a lone adatom": {"r²SCAN+rVV10": 0.59, "PBEsol": 0.64, "rev-vdW-DF2": 0.44}, "energy per atom over the bulk metal": {"r²SCAN+rVV10": 1.01, "PBEsol": 0.96, "rev-vdW-DF2": 0.84}, "binding per atom, against free atoms": {"r²SCAN+rVV10": 0.81, "PBEsol": 0.75, "rev-vdW-DF2": 0.53, "HSE06+D3(BJ)": 0.84}, "binding against two clusters, of 2 and 2 atoms": {"r²SCAN+rVV10": 0.92, "PBEsol": 0.95, "rev-vdW-DF2": 0.69, "HSE06+D3(BJ)": 0.78}}, "agreement_on_the_sign": {"heaped less flat, for the whole cluster (positive if flat is lower)": "all 4 methods agree", "binding per atom, against lone adatoms": "all 4 methods agree"}, "structures_in_r²SCAN+rVV10": {"surface_cell_ang": [[11.87, 0.0], [0.0, 11.87]], "flat": {"shape": "planar", "raised_atoms": 0, "distances_between_neighbours_ang": [2.97, 2.97, 2.97, 2.97, 3.89], "each_atom's_nearest_in_the_slab_ang": ["O 2.13", "O 2.20", "O 2.13", "O 2.20"], "heights_over_the_clean_slab's_highest_atom_but_H_ang": [2.24, 2.27, 2.24, 2.27], "largest_move_of_a_slab_atom_but_H_ang": 0.12, "atoms'_Hirshfeld_moments_muB": [0.1, -0.1, 0.1, -0.1], "moment_of_the_cell_muB": 0.0, "highest_filled_and_lowest_empty_level_on_the_mesh_from_the_vacuum_eV": [-3.47, -3.02], "binding_within_the_cluster_lifted_off_and_frozen_eV": 0.49, "binding_of_that_frozen_cluster_to_the_slab_eV": 2.63, "distance_to_its_periodic_image_ang": 8.9, "atoms_from_its_middle_ang": ["Mg 1.38 -1.38 -0.01", "Mg -1.59 -1.59 0.02", "Mg -1.38 1.38 -0.02", "Mg 1.59 1.59 0.01"], "nearest_slab_atoms_ang": ["O -1.50 1.50 -2.14", "O 1.50 -1.50 -2.14", "O 1.50 1.50 -2.18", "O -1.50 -1.50 -2.18", "Mg 0.00 0.00 -2.28", "Mg 3.02 3.02 -2.28", "Mg -3.02 -3.02 -2.28", "Mg -3.06 -0.01 -2.23", "Mg -0.01 -3.06 -2.23", "Mg 0.01 3.06 -2.23", "Mg 3.06 0.01 -2.23", "Mg -3.01 3.01 -2.31", "Mg 3.01 -3.01 -2.31"]}, "heaped": {"shape": "three-dimensional", "raised_atoms": 2, "distances_between_neighbours_ang": [2.89, 2.97, 2.99, 3.0, 3.08, 3.08], "each_atom's_nearest_in_the_slab_ang": ["Mg 3.72", "O 2.09", "Mg 4.99", "O 2.09"], "heights_over_the_clean_slab's_highest_atom_but_H_ang": [3.73, 2.24, 4.89, 2.24], "largest_move_of_a_slab_atom_but_H_ang": 0.17, "atoms'_Hirshfeld_moments_muB": [0.0, 0.0, 0.0, 0.0], "moment_of_the_cell_muB": 0.0, "highest_filled_and_lowest_empty_level_on_the_mesh_from_the_vacuum_eV": [-4.14, -2.77], "binding_within_the_cluster_lifted_off_and_frozen_eV": 1.74, "binding_of_that_frozen_cluster_to_the_slab_eV": 1.5, "distance_to_its_periodic_image_ang": 8.9, "atoms_from_its_middle_ang": ["Mg -1.73 0.02 0.46", "Mg 0.39 -1.49 -1.03", "Mg 0.92 -0.01 1.61", "Mg 0.41 1.48 -1.03"], "nearest_slab_atoms_ang": ["O 0.40 -1.54 -3.12", "O 0.40 1.52 -3.12", "Mg -1.20 0.00 -3.22", "Mg 1.96 0.00 -3.27", "Mg 1.91 3.01 -3.33", "Mg -1.15 -3.02 -3.31", "Mg 1.91 -3.02 -3.33", "Mg -1.15 3.01 -3.31"]}}, "states_in_HSE06+D3(BJ)": {"flat": {"moment_of_the_cell_muB": 0.0, "highest_filled_and_lowest_empty_level_on_the_mesh_from_the_vacuum_eV": [-3.46, -2.75]}, "heaped": {"moment_of_the_cell_muB": 0.0, "highest_filled_and_lowest_empty_level_on_the_mesh_from_the_vacuum_eV": [-4.28, -2.53]}, "clean slab": {"band_edges_from_the_vacuum_on_a_2x2_mesh_through_Gamma_eV": [-6.11, -1.22]}, "D3's_part_of_heaped_less_flat_which_can_jump_with_coordination_eV": 0.44}, "lone_adatom": {"binding_against_the_free_atom_eV": {"r²SCAN+rVV10": 0.55, "PBEsol": 0.47, "rev-vdW-DF2": 0.37, "HSE06+D3(BJ)": 0.62}, "in_r²SCAN+rVV10": {"each_atom's_nearest_in_the_slab_ang": ["O 2.09"], "heights_over_the_clean_slab's_highest_atom_but_H_ang": [2.28], "largest_move_of_a_slab_atom_but_H_ang": 0.2, "bader_charge_e": 0.21, "atoms'_Hirshfeld_moments_muB": [0.0], "moment_of_the_cell_muB": 0.0, "highest_filled_and_lowest_empty_level_on_the_mesh_from_the_vacuum_eV": [-4.01, -1.87]}}, "free_atom's_unpaired_electrons": {"r²SCAN+rVV10": 0.0, "PBEsol": 0.0, "rev-vdW-DF2": 0.0, "HSE06+D3(BJ)": 0.0}, "bulk_metal_cohesive_energy_eV": {"r²SCAN+rVV10": 1.82, "PBEsol": 1.72, "rev-vdW-DF2": 1.37}, "clean_slab_in_r²SCAN+rVV10": {"band_edges_from_the_vacuum_on_a_2x2_mesh_through_Gamma_eV": [-5.46, -1.36]}, "other_runs": "Those of the lone adatom, the clean slab and the other references are in this pair's record of two atoms, and each smaller cluster's in its own.", "notes_on_the_results": {"doubts": ["With 4 Mg a learned potential gave a lower structure that came too near its periodic image, such as an endless chain, so a larger cell may hold a lower and longer shape."]}, "run_times": ["relaxations with a learned potential, and not DFT, 5 runs (100 atoms): 1 to 16 s each on one shared H100.", "search for a cluster's structures on the learned potential PET-MAD-S v1.6.0 (100 atoms): 378 s on 8 vCPUs (AMD EPYC).", "search for a cluster's structures on the learned potential PET-OMat-S v1.0.0 (100 atoms): 488 s on 8 vCPUs (AMD EPYC).", "r²SCAN+rVV10 points of a first look at a cluster, in the DFT code, 9 runs (100 atoms): 11 to 18 s each on one H100.", "r²SCAN+rVV10 points of a first look at a cluster (first steps chosen on PET-MAD-S v1.6.0, corrected to them), in the DFT code, 4 runs (100 atoms): 19 to 23 s each on one H100.", "r²SCAN+rVV10 points of a first look at a cluster (first steps chosen on PET-OMat-S v1.0.0, corrected to them), in the DFT code, 6 runs (100 atoms): 18 to 23 s each on one H100.", "r²SCAN+rVV10 points that relax a cluster (first steps chosen on PET-MAD-S v1.6.0, corrected to them), in the DFT code, 2 runs (100 atoms): 15 to 18 s each on one H100.", "r²SCAN+rVV10 points that relax a cluster (first steps chosen on PET-OMat-S v1.0.0, corrected to them), in the DFT code, 2 runs (100 atoms): 16 to 21 s each on one H100.", "r²SCAN+rVV10 points that relax a cluster, in the DFT code, 3 runs (100 atoms): 8 to 17 s each on one H100.", "r²SCAN+rVV10 points that relax a cluster, with the search for lower states (first steps chosen on PET-MAD-S v1.6.0, corrected to them), in the DFT code, 2 runs (100 atoms): 28 to 39 s each on one H100.", "r²SCAN+rVV10 points that relax a cluster, with the search for lower states, in the DFT code, 4 runs (100 atoms): 21 to 107 s each on one H100.", "PBEsol points that relax a cluster, with the search for lower states, in the DFT code, 2 runs (100 atoms): 14 to 44 s each on one H100.", "rev-vdW-DF2 points that relax a cluster, with the search for lower states, in the DFT code, 2 runs (100 atoms): 15 to 24 s each on one H100.", "HSE06+D3(BJ) single point of a cluster on its slab, with the search for lower states, in the DFT code, 2 runs (100 atoms): 45 to 55 s each on one H100.", "r²SCAN+rVV10 single points of a cluster lifted off its slab, with the search for lower states, in the DFT code, 2 runs (4 atoms): 13 to 16 s each on one H100."]}